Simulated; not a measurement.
{"formula": "La3Pt4Ge6", "space_group": "P2_1/m", "property": "Bader charges", "method": {"name": "r²SCAN, with Bader's analysis of the density", "program": "our DFT code", "known_error": "In our tests on over 100 crystals, our DFT code's and VASP's mean charges of an element differed by 0.01 e in the median, and by about 0.3 e at most, in perchlorates, where our DFT code's match a calculation with all the electrons."}, "notes": ["Sites are numbered by element in the order of the structure's list, and are given only where an element's atoms differ by 0.05 e or more.", "A Bader charge is not an oxidation state: in a salt it's usually smaller, and in an alloy it also counts how the atoms share the space.", "Our own script averages the atoms' charges, and gives any maximum of the density on a bond between two like atoms of a non-metal or metalloid to those atoms.", "Electrons between the atoms, as in an electride, count as an atom's unless the density has a maximum there.", "The values leave out spin–orbit coupling."], "values": {"mean_charges_e": {"La": 1.6, "Pt": -1.24, "Ge": 0.03}, "charges_of_unlike_sites_e": {"La1": 1.63, "La2": 1.64, "La3": 1.52, "Pt1": -1.27, "Pt2": -1.21, "Pt3": -1.26, "Pt4": -1.21, "Ge1": 0.01, "Ge2": -0.47, "Ge3": 0.28, "Ge4": 0.01, "Ge5": 0.11, "Ge6": 0.23}, "mean_basin_volumes_Å3": {"La": 21.2, "Pt": 23.4, "Ge": 17.8}}, "structure": {"cell": {"a": 8.924, "b": 4.477, "c": 13.417, "beta": 99.55}, "sites": [["La", "2e", 0.0706, 0.25, 0.3161], ["La", "2e", 0.587, 0.25, 0.3162], ["La", "2e", 0.7646, 0.25, 0.0583], ["Pt", "2e", 0.1493, 0.25, 0.5856], ["Pt", "2e", 0.4709, 0.25, 0.8746], ["Pt", "2e", 0.6458, 0.25, 0.5948], ["Pt", "2e", 0.9663, 0.25, 0.8744], ["Ge", "2e", 0.12, 0.25, 0.0714], ["Ge", "2e", 0.1941, 0.25, 0.7752], ["Ge", "2e", 0.3764, 0.25, 0.497], ["Ge", "2e", 0.4156, 0.25, 0.0716], ["Ge", "2e", 0.6956, 0.25, 0.7815], ["Ge", "2e", 0.8741, 0.25, 0.5038]], "relaxed_in": "r²SCAN", "starting_structure": "a guess, made by putting other elements into another crystal's structure, and relaxing or resizing it with learned potentials"}, "ground_state": {"method": "r²SCAN", "program": "our DFT code", "energy_above_hull_meV_per_atom": 0, "magnetic_order": "none"}, "run_times": {"this_property": ["Our DFT code, r²SCAN single point with Bader charges (26 atoms, 180 k-points): 75 s on 16 vCPUs (Intel Xeon)."]}}